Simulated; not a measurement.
{"material": "P6₃/mmc Er(0001) on F-43m InP(110)", "family": "metals on semiconductors and insulators", "design": {"substrate": "InP", "film": "Er", "fit": 1}, "method": "One abrupt interface between two stoichiometric slabs in vacuum, at 0 K, with the film strained to the substrate. Indices are on the axes of each space group's standard setting. Each crystal was relaxed beforehand in r²SCAN+rVV10 in VASP. The learned potential PET-MAD ranked its faces and endings, and with D3 chose the arrangement, and but for magnetic metals and some other magnets set the film's thinning and inner displacements and each slab's far face, which DFT holds as they are. r²SCAN+rVV10 in our DFT code (PAW, 480 eV, dipole correction) relaxed up to 6 Å on each side of the interface, and the same atoms of each slab alone, for up to three pairs of endings. The values are those of the pair with the highest work of separation less the cost of its two cuts, which is the potential's less what the bare slabs gain in DFT. Band edges are those of the unstrained bulk crystals in HSE06, plus any spin–orbit shift from r²SCAN in VASP, lined up by the atoms' potentials in each slab's middle, and followed to the interface along any field there.", "check_against_measurements": {"summary": "The barriers were compared with published measurements on 249 pairs, whatever face was measured and with a pair's two barriers related by its measured gap, and were 0.45 eV off for electrons and 0.53 for holes (root mean square), with the largest misses on wide gaps. Their differences between two substrates under one metal beat predicting none, though for electrons only narrowly without the gaps of over 5 eV, but those between two metals on one substrate didn't: they were 0.44 eV off against 0.38, though 70% of those measured at 0.2 eV or more had the right sign. The works were compared with those of 62 pairs, mostly from liquid drops on ceramics or glass and then raised by 28% (the median by which the solid metals' calculated surface energies exceed their liquids' measured surface tensions), and were 0.76 J/m² too high on average, most of all on nitrides, SiC and diamond, and their differences were worse than predicting none (1.04 against 0.54 J/m²). The dipole is unchecked. Where two metals' barriers were calculated to differ by 0.65 eV or more, the measured difference was typically a third of that, so a ranking of metals is the calculation's, and may not hold in real contacts. The 25 electron barriers that were calculated at 0.6 eV or less, with 1.5 eV or more for holes, were 0.5 eV too low on average. About a fifth of the library was added after this comparison: most of its magnets, ordered alloys and semimetals, every crystal of over 24 atoms, and those with Pr, Nd or a noble gas. Eleven electron barriers with those metals, seven of them Cr's, were then 0.77 eV off, or 0.43 without Cr on BN, which was 2.2 eV too low. Three more were stopped unfinished.", "properties": {"electron barrier": {"bar": "missed, with an error in a change of substrate of 0.63 eV, against a bar of 0.40 and 1.31 for predicting no change", "least_change_taken_as_resolved": "0.65 eV"}, "hole barrier": {"bar": "missed, with an error in a change of substrate of 0.80 eV, against a bar of 0.40 and 1.71 for predicting no change", "least_change_taken_as_resolved": "0.8 eV"}}, "failed": {"a barrier's change between two metals on one substrate": "an error of 0.44 eV, against a bar of 0.40 and 0.38 for predicting no change", "work of separation": "an error in a change of 1.04 J/m², against a bar of 0.45 and 0.54 for predicting no change"}}, "known_limit": "Against measurements of liquid metals on crystals with a gap, this method's works of separation did worse than predicting no change. They are those of ideal, clean faces, and can be many times the measured ones, above all on diamond, SiC and nitrides. Where our DFT code holds a lanthanide's 4f shell in the core, it uses pslibrary's PAW files with an added f projector. That projector was set by agreement with VASP, so a repeat in VASP isn't wholly independent. Our DFT code often warns that a k-mesh, which is shifted off Γ, lacks the crystal's symmetry. For 107 bulk crystals with that warning, the HSE06 gaps were within 0.1 eV of VASP's. Its effect on the slabs is untested.", "warnings": ["The 4f electrons of Er are held in the core, as for a trivalent atom, by pslibrary's PAW files with an added f projector that was set by agreement with VASP.", "Nothing tests how far the two crystals would react in time, or whether this interface could be grown. Other faces, endings or oxygen contents can give very different values."], "caution": "Some of these results are doubtful; see the notes after them.", "substrate": {"formula": "InP", "space_group": "F-43m", "lattice_lengths_A": [5.886, 5.886, 5.886], "face": "(110)", "cells_in_the_ending": 1, "outer_planes_before_relaxing": "InP, InP at 2.1 Å", "on_the_relaxed_bare_face": "each element's outermost atom lies at a depth of 0.0 Å for P and 0.7 Å for In", "hse06_gap_eV": 1.38, "r2scan_rvv10_gap_without_spin_orbit_coupling_eV": 1.06, "spin_orbit_coupling_included": true, "bare_ionisation_energy_eV": 5.61, "bare_electron_affinity_eV": 4.23}, "film": {"formula": "Er", "space_group": "P6_3/mmc", "lattice_lengths_A": [3.568, 3.568, 5.516], "face": "(0001)", "cells_in_the_ending": 1, "outer_planes_before_relaxing": "Er, Er at 2.8 Å", "note": "The lattice lengths are the unstrained crystal's, and the bare levels the strained film's.", "bare_work_function_eV": 3.54}, "fit": "12 cells of Er(0001) on 5 of InP(110), with [1-210] along [1-11], in 122.5 Å² and 170 atoms; the film is strained by −2.8% and −4.8% in the plane and +3.4% along its normal", "values": {"electron_barrier_eV": 0.18, "hole_barrier_eV": 1.2, "work_of_separation_J_per_m2": 2.47, "shortest_distance_across_A": 2.63, "interface_dipole_eV": -0.88}, "standard_errors": {"electron_barrier_eV": 0.2, "hole_barrier_eV": 0.2, "interface_dipole_eV": 0.2}, "definitions": {"electron_barrier_eV": "The substrate's conduction edge less the Fermi level.", "hole_barrier_eV": "The Fermi level less the substrate's valence edge.", "work_of_separation_J_per_m2": "The energy to part the interface into two relaxed slabs, with the film still strained.", "shortest_distance_across_A": "The shortest distance between an atom of the substrate and one of the film.", "interface_dipole_eV": "How far joining raises the film's levels against the substrate's, from where a common vacuum level puts them.", "standard_errors": "Rough allowances for tied endings, a field in a slab, charge in r²SCAN's bands or a semimetal's gap on the k-mesh. They aren't statistical, and leave out the method's own error."}, "search": ["the learned potential PET-MAD, with D3's dispersion, relaxed 32 placings, and has a work of separation of 2.36 J/m² for this one", "InP ends, before relaxing and in one cell of its face, in InP, InP at 2.1 Å", "Er ends, before relaxing and in one cell of its face, in Er, Er at 2.8 Å", "the potential has no spin, and was given Y in place of Er"], "other_endings": [], "bonding": "shortest distance across 2.63 Å (Er–P, the film's atom first); contacts within 1.17 times their covalent radii and 0.7 Å of both atoms' shortest: Er–P 13.9 per nm² at 2.63–3.04 Å, Er–In 10.6 per nm² at 2.84–3.39 Å", "structure": {"cell_A": [[-8.324, 5.886, 0.0], [-4.162, -11.772, 0.0], [0.0, 0.0, 50.4]], "symbols": "In P In P In P In P In P In P In P In P In P In P In P In P In P In P In P In P In P In P In P In P In P In P In P In P In P In P In P In P In P In P In P In P In P In P In P In P In P In P In P In P In P In P In P In P In P In P In P In P In P In P In P In P In P In P In P Er Er Er Er Er Er Er Er Er Er Er Er Er Er Er Er Er Er Er Er Er Er Er Er Er Er Er Er Er Er Er Er Er Er Er Er Er Er Er Er Er Er Er Er Er Er Er Er Er Er Er Er Er Er Er Er Er Er Er Er", "substrate_atoms": 110, "positions_from_the_learned_potential_A": [[-8.33, -6.3, 8.28], [-6.24, -1.65, 7.62], [-6.24, -2.96, 9.84], [-8.32, -4.42, 9.94], [-8.32, -5.91, 12.03], [-6.24, -1.5, 11.97], [-6.24, -2.94, 14.08], [-8.32, -4.41, 14.08], [-8.32, -5.89, 16.16], [-6.24, -1.47, 16.16], [-6.24, -2.94, 18.24], [-8.32, -4.41, 18.24], [-8.32, -5.89, 20.32], [-6.24, -1.47, 20.32], [-6.24, -2.94, 22.4], [-8.32, -4.41, 22.4], [-8.34, -5.84, 24.5], [-6.22, -1.49, 24.5], [-6.25, -2.94, 26.59], [-8.34, -4.38, 26.62], [-8.76, -5.08, 29.05], [-6.03, -1.52, 28.73], [-8.33, -0.42, 8.28], [-6.24, 4.23, 7.62], [-6.24, 2.93, 9.84], [-8.32, 1.47, 9.94], [-8.32, -0.02, 12.03], [-6.24, 4.38, 11.97], [-6.24, 2.94, 14.08], [-8.32, 1.47, 14.08], [-8.32, 0.0, 16.16], [-6.24, 4.41, 16.16], [-6.24, 2.94, 18.24], [-8.32, 1.47, 18.24], [-8.32, 0.0, 20.32], [-6.24, 4.41, 20.32], [-6.24, 2.94, 22.4], [-8.32, 1.47, 22.4], [-8.29, -0.05, 24.41], [-10.39, -7.32, 24.46], [-6.25, 3.04, 26.54], [-8.25, 1.5, 26.41], [-7.98, 0.25, 28.57], [-6.55, 4.53, 28.62], [-4.16, -6.3, 8.28], [-2.08, -1.65, 7.62], [-2.08, -2.96, 9.84], [-4.16, -4.42, 9.94], [-4.16, -5.91, 12.03], [-2.08, -1.5, 11.97], [-2.08, -2.94, 14.08], [-4.16, -4.41, 14.08], [-4.16, -5.89, 16.16], [-2.08, -1.47, 16.16], [-2.08, -2.94, 18.24], [-4.16, -4.41, 18.24], [-4.16, -5.89, 20.32], [-2.08, -1.47, 20.32], [-2.08, -2.94, 22.4], [-4.16, -4.41, 22.4], [-4.19, -5.96, 24.37], [-2.09, -1.52, 24.61], [-2.12, -3.11, 26.67], [-4.25, -4.51, 26.42], [-4.22, -5.77, 28.59], [-2.31, -3.16, 29.27], [-4.16, -0.42, 8.28], [-6.24, -7.54, 7.62], [-6.24, -8.84, 9.84], [-4.16, 1.47, 9.94], [-4.16, -0.02, 12.03], [-6.24, -7.39, 11.97], [-6.24, -8.83, 14.08], [-4.16, 1.47, 14.08], [-4.16, 0.0, 16.16], [-6.24, -7.36, 16.16], [-6.24, -8.83, 18.24], [-4.16, 1.47, 18.24], [-4.16, 0.0, 20.32], [-6.24, -7.36, 20.32], [-6.24, -8.83, 22.4], [-4.16, 1.47, 22.4], [-4.14, 0.0, 24.49], [-6.29, -7.35, 24.49], [-6.2, -8.82, 26.55], [-4.16, 1.53, 26.57], [-3.67, 0.28, 28.75], [-5.87, -8.18, 29.04], [-8.33, 5.47, 8.28], [-10.41, -1.65, 7.62], [-10.4, -2.96, 9.84], [-4.16, -10.31, 9.94], [-8.32, 5.87, 12.03], [-10.4, -1.5, 11.97], [-10.41, -2.94, 14.08], [-4.16, -10.3, 14.08], [0.0, 0.0, 16.16], [-10.41, -1.47, 16.16], [-10.41, -2.94, 18.24], [-4.16, -10.3, 18.24], [0.0, 0.0, 20.32], [-10.41, -1.47, 20.32], [-10.41, -2.94, 22.4], [-4.16, -10.3, 22.4], [-0.02, -0.02, 24.47], [-10.4, -1.47, 24.46], [-10.4, -2.88, 26.55], [-4.13, -10.29, 26.52], [-4.58, -11.45, 28.76], [-10.14, -1.28, 28.61], [-5.02, 0.41, 42.78], [-6.16, -1.21, 39.92], [-5.02, 0.4, 36.94], [-6.17, -1.41, 33.82], [-5.67, 0.26, 31.07], [-5.37, -3.03, 42.78], [-6.51, -4.64, 39.92], [-5.37, -3.03, 36.94], [-6.35, -4.63, 34.19], [-4.92, -3.22, 30.6], [-5.72, -6.46, 42.78], [-6.85, -8.07, 39.92], [-5.71, -6.46, 36.94], [-6.9, -7.98, 33.91], [-5.79, -6.42, 31.14], [-6.06, -9.89, 42.78], [-3.04, 0.27, 39.92], [-6.06, -9.9, 36.94], [-3.21, 0.28, 34.05], [-6.15, -10.03, 31.12], [-2.25, -1.55, 42.78], [-3.39, -3.17, 39.92], [-2.25, -1.56, 36.94], [-3.29, -3.27, 33.91], [-2.27, -1.36, 31.21], [-2.6, -4.99, 42.78], [-3.73, -6.6, 39.92], [-2.59, -4.99, 36.94], [-3.68, -6.67, 33.86], [-2.18, -5.36, 30.93], [-11.27, -2.53, 42.78], [-4.08, -10.03, 39.92], [-11.26, -2.54, 36.94], [-4.1, -10.05, 33.89], [-3.24, -8.71, 30.35], [-11.61, -5.97, 42.78], [-8.59, 4.19, 39.92], [-11.61, -5.97, 36.94], [-8.64, 4.19, 33.98], [-11.23, -6.09, 31.28], [-7.8, 2.37, 42.78], [-8.94, 0.76, 39.92], [-7.79, 2.37, 36.94], [-8.66, 0.75, 33.81], [-7.98, 2.77, 30.31], [-8.15, -1.06, 42.78], [-9.28, -2.68, 39.92], [-8.14, -1.07, 36.94], [-9.36, -2.63, 34.0], [-8.17, -2.11, 30.61], [-8.49, -4.5, 42.78], [-9.63, -6.11, 39.92], [-8.49, -4.5, 36.94], [-9.7, -6.12, 34.44], [-8.42, -4.98, 31.93], [-8.84, -7.93, 42.78], [-5.81, 2.23, 39.92], [-8.84, -7.93, 36.94], [-5.78, 2.5, 33.53], [-8.59, -8.26, 29.96]], "relaxed_positions_A": [[-8.33, -6.3, 8.28], [-6.24, -1.65, 7.62], [-6.24, -2.96, 9.84], [-8.32, -4.42, 9.94], [-8.32, -5.91, 12.03], [-6.24, -1.5, 11.97], [-6.24, -2.94, 14.08], [-8.32, -4.41, 14.08], [-8.32, -5.89, 16.16], [-6.24, -1.47, 16.16], [-6.24, -2.94, 18.24], [-8.32, -4.41, 18.24], [-8.32, -5.89, 20.32], [-6.24, -1.47, 20.32], [-6.24, -2.94, 22.4], [-8.32, -4.41, 22.4], [-8.33, -5.83, 24.53], [-6.21, -1.48, 24.49], [-6.24, -2.9, 26.61], [-8.32, -4.38, 26.66], [-8.51, -5.09, 29.11], [-6.0, -1.45, 28.76], [-8.33, -0.42, 8.28], [-6.24, 4.23, 7.62], [-6.24, 2.93, 9.84], [-8.32, 1.47, 9.94], [-8.32, -0.02, 12.03], [-6.24, 4.38, 11.97], [-6.24, 2.94, 14.08], [-8.32, 1.47, 14.08], [-8.32, 0.0, 16.16], [-6.24, 4.41, 16.16], [-6.24, 2.94, 18.24], [-8.32, 1.47, 18.24], [-8.32, 0.0, 20.32], [-6.24, 4.41, 20.32], [-6.24, 2.94, 22.4], [-8.32, 1.47, 22.4], [-8.3, -0.04, 24.43], [-10.38, -7.32, 24.47], [-6.22, 3.06, 26.59], [-8.24, 1.52, 26.42], [-7.97, 0.29, 28.57], [-6.57, 4.51, 28.71], [-4.16, -6.3, 8.28], [-2.08, -1.65, 7.62], [-2.08, -2.96, 9.84], [-4.16, -4.42, 9.94], [-4.16, -5.91, 12.03], [-2.08, -1.5, 11.97], [-2.08, -2.94, 14.08], [-4.16, -4.41, 14.08], [-4.16, -5.89, 16.16], [-2.08, -1.47, 16.16], [-2.08, -2.94, 18.24], [-4.16, -4.41, 18.24], [-4.16, -5.89, 20.32], [-2.08, -1.47, 20.32], [-2.08, -2.94, 22.4], [-4.16, -4.41, 22.4], [-4.19, -5.96, 24.39], [-2.09, -1.53, 24.6], [-2.13, -3.12, 26.67], [-4.26, -4.5, 26.42], [-4.23, -5.73, 28.61], [-2.34, -3.17, 29.26], [-4.16, -0.42, 8.28], [-6.24, -7.54, 7.62], [-6.24, -8.84, 9.84], [-4.16, 1.47, 9.94], [-4.16, -0.02, 12.03], [-6.24, -7.39, 11.97], [-6.24, -8.83, 14.08], [-4.16, 1.47, 14.08], [-4.16, 0.0, 16.16], [-6.24, -7.36, 16.16], [-6.24, -8.83, 18.24], [-4.16, 1.47, 18.24], [-4.16, 0.0, 20.32], [-6.24, -7.36, 20.32], [-6.24, -8.83, 22.4], [-4.16, 1.47, 22.4], [-4.13, 0.0, 24.49], [-6.28, -7.35, 24.48], [-6.19, -8.83, 26.55], [-4.15, 1.53, 26.53], [-3.77, 0.48, 28.81], [-6.0, -8.19, 29.06], [-8.33, 5.47, 8.28], [-10.41, -1.65, 7.62], [-10.4, -2.96, 9.84], [-4.16, -10.31, 9.94], [-8.32, 5.87, 12.03], [-10.4, -1.5, 11.97], [-10.41, -2.94, 14.08], [-4.16, -10.3, 14.08], [0.0, 0.0, 16.16], [-10.41, -1.47, 16.16], [-10.41, -2.94, 18.24], [-4.16, -10.3, 18.24], [0.0, 0.0, 20.32], [-10.41, -1.47, 20.32], [-10.41, -2.94, 22.4], [-4.16, -10.3, 22.4], [-0.01, -0.03, 24.48], [-10.4, -1.47, 24.48], [-10.39, -2.91, 26.59], [-4.13, -10.31, 26.52], [-4.59, -11.4, 28.79], [-10.19, -1.26, 28.63], [-5.0, 0.32, 42.51], [-6.13, -1.29, 39.64], [-4.99, 0.32, 36.67], [-6.19, -1.54, 33.75], [-5.72, 0.26, 31.11], [-5.34, -3.11, 42.51], [-6.48, -4.73, 39.64], [-5.34, -3.12, 36.67], [-6.31, -4.73, 34.09], [-5.0, -3.23, 30.61], [-5.69, -6.55, 42.51], [-6.83, -8.16, 39.64], [-5.69, -6.55, 36.67], [-6.9, -8.07, 33.83], [-5.89, -6.44, 31.1], [-6.04, -9.98, 42.51], [-3.01, 0.18, 39.64], [-6.03, -9.99, 36.67], [-3.17, 0.18, 33.95], [-6.17, -10.03, 31.12], [-2.22, -1.64, 42.51], [-3.36, -3.26, 39.64], [-2.22, -1.65, 36.67], [-3.26, -3.34, 33.83], [-2.27, -1.39, 31.18], [-2.57, -5.08, 42.51], [-3.7, -6.69, 39.64], [-2.56, -5.08, 36.67], [-3.72, -6.76, 33.69], [-2.19, -5.33, 30.95], [-11.24, -2.62, 42.51], [-4.05, -10.12, 39.64], [-11.23, -2.63, 36.67], [-4.05, -10.14, 33.82], [-3.29, -8.65, 30.37], [-11.59, -6.06, 42.51], [-8.56, 4.1, 39.64], [-11.58, -6.06, 36.67], [-8.61, 4.1, 33.79], [-11.23, -5.99, 31.22], [-7.77, 2.28, 42.51], [-8.91, 0.67, 39.64], [-7.77, 2.28, 36.67], [-8.63, 0.66, 33.77], [-7.98, 2.79, 30.32], [-8.12, -1.15, 42.51], [-9.25, -2.77, 39.64], [-8.11, -1.16, 36.67], [-9.37, -2.63, 33.92], [-8.2, -2.05, 30.51], [-8.46, -4.59, 42.51], [-9.6, -6.2, 39.64], [-8.46, -4.59, 36.67], [-9.65, -6.25, 34.18], [-8.38, -4.75, 31.93], [-8.81, -8.02, 42.51], [-5.79, 2.14, 39.64], [-8.81, -8.02, 36.67], [-5.78, 2.33, 33.63], [-8.68, -8.19, 30.22]], "largest_force_eV_per_A": 0.057}, "notes_on_the_results": {"warnings": ["The Fermi level has reached r²SCAN's own conduction band, whose carriers hold it back, so the barriers are less sure. The edges are read just behind the relaxed atoms.", "The joined cell has rearranged, moving an atom of P in InP by 1.8 Å, and another search could end elsewhere."]}, "run_times": ["structure search with the learned potential PET-MAD and D3 (170 atoms): 519 s on 16 vCPUs (AMD EPYC).", "r²SCAN+rVV10 potentials and edges of a bulk crystal in our DFT code (2 atoms): 13 s on 16 vCPUs (Intel Xeon).", "HSE06 band edges of a bulk crystal in our DFT code (2 atoms): 19 s on 16 vCPUs (Intel Xeon).", "r²SCAN+rVV10 relaxation of a slab in our DFT code, 3 runs (60 to 170 atoms): 54 to 2,789 s each on 16 vCPUs (Intel Xeon).", "r²SCAN+rVV10 single point of a slab in our DFT code (170 atoms): 246 s on 60 vCPUs (AMD EPYC).", "r²SCAN+rVV10 single point of a slab in our DFT code, 2 runs (60 to 110 atoms): 109 to 238 s each on 16 vCPUs (Intel Xeon)."]}